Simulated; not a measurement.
{"series": "Guests on Al's site in In3AlAs4 (P-43m)", "what_changes": "the guest", "about": "These values are gathered from the members' own records, and the series may have further members that aren't given here. A pair of members is compared in the methods that have both. The methods disagree on it if two put it in opposite orders, each by more than any stated margin, and it's otherwise too close to tell if one is within that margin. Signs are counted likewise. A percentage is null where the mean size is within the margin. Agreement between methods doesn't show that they're right.", "quantities": [{"quantity": "the donor level, at which it stops being positive, in eV below the conduction-band bottom", "methods_and_checks": ["Each member is one guest atom in a supercell at one k-point, corrected for the cell's size, and usually by a larger cell in r²SCAN, which in narrow gaps has four. With VASP its structures were searched for in PBEsol and relaxed in r²SCAN, with rVV10 where that is named. The hybrids HSE06 and DD-RSH-CAM, in our DFT code, start mainly from those and from each other's, and r²SCAN's levels are set against HSE06's band edges, so the three aren't independent. Spin–orbit coupling is left out. Where an element has several sites, members may be on different ones. A value that isn't settled is left out, and the members' own records have further doubts. On 104 measured levels r²SCAN was 14% of the gap off on average, which passed our mark. It missed on 3d metals on a site and in Ge. On 105 measured levels HSE06 was 13% of the gap off on average, which passed our mark. It missed on 3d metals on a site, on interstitials and in Ge. On 98 measured levels DD-RSH-CAM was 16% of the gap off on average, which passed our mark. It missed on 3d metals on a site, on interstitials, in Ge, on single acceptors, on interstitial hydrogen and on 3d metals. The tests of the method as it's run here weren't blind: the calculation, and our rules for which values count, were refined after results on those cases had been seen, though nothing was fitted to them. In earlier blind tests against measurement, all three passed our mark on hydrogen and missed it on single donors, and r²SCAN passed it on 3d metals and missed it on single acceptors. A level in the gap is never negative, so the tally of signs says nothing here."], "members": [{"member": "Li", "note": "None is counted, though there may be one, in each method. It has no larger supercell."}, {"member": "Be", "note": "None was found in each method."}, {"member": "B", "note": "None was found in each method."}, {"member": "C", "note": "A hydrogen-like model gives it in HSE06.", "r²SCAN+rVV10": 0.07, "HSE06": 0.0, "DD-RSH-CAM": 0.07}, {"member": "Na", "note": "None is counted, though there may be one, in each method."}, {"member": "Mg", "note": "None was found in each method."}, {"member": "Si", "note": "A hydrogen-like model gives it in each method.", "r²SCAN+rVV10": 0.0, "HSE06": 0.0, "DD-RSH-CAM": 0.0}, {"member": "P", "r²SCAN+rVV10": 0.15, "HSE06": 0.12, "DD-RSH-CAM": 0.19}, {"member": "K", "r²SCAN+rVV10": 0.93, "HSE06": 0.93, "DD-RSH-CAM": 0.98}, {"member": "Ca", "note": "None is counted, though there may be one, in each method. It has no larger supercell."}, {"member": "Sc", "note": "None was found in each method."}, {"member": "Ti", "r²SCAN+rVV10": 0.24, "HSE06": 0.56, "DD-RSH-CAM": 0.86}, {"member": "V", "note": "None was found in HSE06 and DD-RSH-CAM.", "r²SCAN+rVV10": 1.02}, {"member": "Cr", "r²SCAN+rVV10": 0.62, "HSE06": 0.86, "DD-RSH-CAM": 1.15}, {"member": "Mn", "note": "None was found in r²SCAN+rVV10. None is counted, though there may be one, in HSE06 and DD-RSH-CAM. It has no larger supercell."}, {"member": "Fe", "note": "None was found in each method."}, {"member": "Co", "note": "None was found in r²SCAN+rVV10. None is counted, though there may be one, in HSE06 and DD-RSH-CAM. It has no larger supercell."}, {"member": "Ni", "note": "None was found in each method."}, {"member": "Cu", "note": "None was found in each method."}, {"member": "Zn", "note": "None was found in each method."}, {"member": "Ga", "note": "None was found in each method."}, {"member": "Ge", "note": "A hydrogen-like model gives it in each method.", "r²SCAN+rVV10": 0.0, "HSE06": 0.0, "DD-RSH-CAM": 0.0}, {"member": "Sr", "note": "None is counted, though there may be one, in each method."}, {"member": "Y", "note": "None was found in each method."}, {"member": "Zr", "note": "A hydrogen-like model gives it in each method.", "r²SCAN+rVV10": 0.01, "HSE06": 0.0, "DD-RSH-CAM": 0.0}, {"member": "Nb", "r²SCAN+rVV10": 0.47, "HSE06": 0.53, "DD-RSH-CAM": 0.67}, {"member": "Mo", "note": "It isn't settled in r²SCAN+rVV10.", "HSE06": 0.05, "DD-RSH-CAM": 0.19}, {"member": "Ru", "r²SCAN+rVV10": 0.22, "HSE06": 0.3, "DD-RSH-CAM": 0.45}, {"member": "Rh", "r²SCAN+rVV10": 0.5, "HSE06": 0.6, "DD-RSH-CAM": 0.76}, {"member": "Pd", "r²SCAN+rVV10": 0.72, "HSE06": 0.81, "DD-RSH-CAM": 0.91}, {"member": "Cd", "note": "None was found in each method."}, {"member": "Sn", "note": "A hydrogen-like model gives it in each method.", "r²SCAN+rVV10": 0.0, "HSE06": 0.0, "DD-RSH-CAM": 0.0}, {"member": "Sb", "note": "It isn't settled in HSE06.", "r²SCAN+rVV10": 0.06, "DD-RSH-CAM": 0.07}, {"member": "La", "note": "None was found in each method."}, {"member": "Ce", "note": "None was found in HSE06 and DD-RSH-CAM.", "r²SCAN+rVV10": 0.93}, {"member": "Gd", "note": "None was found in each method. Its 4f electrons are held in the core."}, {"member": "Er", "note": "None was found in each method. Its 4f electrons are held in the core."}, {"member": "Hf", "note": "A hydrogen-like model gives it in each method.", "r²SCAN+rVV10": 0.0, "HSE06": 0.0, "DD-RSH-CAM": 0.0}, {"member": "Ta", "r²SCAN+rVV10": 0.21, "HSE06": 0.21, "DD-RSH-CAM": 0.34}, {"member": "Re", "r²SCAN+rVV10": 0.46, "HSE06": 0.5, "DD-RSH-CAM": 0.6}, {"member": "Ir", "r²SCAN+rVV10": 0.35, "HSE06": 0.4, "DD-RSH-CAM": 0.52}, {"member": "Pt", "r²SCAN+rVV10": 0.63, "HSE06": 0.69, "DD-RSH-CAM": 0.78}, {"member": "Au", "note": "None is counted, though there may be one, in r²SCAN+rVV10. It isn't settled in DD-RSH-CAM.", "HSE06": 0.88}, {"member": "Bi", "r²SCAN+rVV10": 0.39, "HSE06": 0.34, "DD-RSH-CAM": 0.4}], "agreement": {"margin": 0.05, "all methods": {"on_each_member's_sign": {"agree": 14, "disagree": 0, "too_close_to_tell": 7}, "on_each_pair's_order": {"agree": 166, "disagree": 8, "too_close_to_tell": 35}}, "HSE06 against r²SCAN+rVV10": {"on_each_member's_sign": {"agree": 13, "disagree": 0, "too_close_to_tell": 6}, "on_each_pair's_order": {"agree": 141, "disagree": 3, "too_close_to_tell": 27}, "mean_difference": 0.0463, "mean_absolute_difference_as_percent_of_the_mean_size": 20.1, "mean_absolute_difference_in_changes_between_members_as_percent_of_their_mean_size": 29.9}, "DD-RSH-CAM against r²SCAN+rVV10": {"on_each_member's_sign": {"agree": 15, "disagree": 0, "too_close_to_tell": 5}, "on_each_pair's_order": {"agree": 159, "disagree": 8, "too_close_to_tell": 23}, "mean_difference": 0.136, "mean_absolute_difference_as_percent_of_the_mean_size": 45.4, "mean_absolute_difference_in_changes_between_members_as_percent_of_their_mean_size": 55.8}}}, {"quantity": "the acceptor level, at which it turns negative, in eV above the valence-band top", "methods_and_checks": ["Each member is one guest atom in a supercell at one k-point, corrected for the cell's size, and usually by a larger cell in r²SCAN, which in narrow gaps has four. With VASP its structures were searched for in PBEsol and relaxed in r²SCAN, with rVV10 where that is named. The hybrids HSE06 and DD-RSH-CAM, in our DFT code, start mainly from those and from each other's, and r²SCAN's levels are set against HSE06's band edges, so the three aren't independent. Spin–orbit coupling is left out. Where an element has several sites, members may be on different ones. A value that isn't settled is left out, and the members' own records have further doubts. On 104 measured levels r²SCAN was 14% of the gap off on average, which passed our mark. It missed on 3d metals on a site and in Ge. On 105 measured levels HSE06 was 13% of the gap off on average, which passed our mark. It missed on 3d metals on a site, on interstitials and in Ge. On 98 measured levels DD-RSH-CAM was 16% of the gap off on average, which passed our mark. It missed on 3d metals on a site, on interstitials, in Ge, on single acceptors, on interstitial hydrogen and on 3d metals. The tests of the method as it's run here weren't blind: the calculation, and our rules for which values count, were refined after results on those cases had been seen, though nothing was fitted to them. In earlier blind tests against measurement, all three passed our mark on hydrogen and missed it on single donors, and r²SCAN passed it on 3d metals and missed it on single acceptors. A level in the gap is never negative, so the tally of signs says nothing here."], "members": [{"member": "Li", "note": "None is counted, though there may be one, in r²SCAN+rVV10. It isn't settled in HSE06 and DD-RSH-CAM. It has no larger supercell."}, {"member": "Be", "note": "A hydrogen-like model gives it in each method.", "r²SCAN+rVV10": 0.04, "HSE06": 0.04, "DD-RSH-CAM": 0.04}, {"member": "B", "note": "None was found in each method."}, {"member": "C", "note": "None was found in each method."}, {"member": "Na", "note": "A spread carrier makes it less sure in HSE06 and DD-RSH-CAM. It isn't settled in r²SCAN+rVV10.", "HSE06": 0.36, "DD-RSH-CAM": 0.39}, {"member": "Mg", "note": "A hydrogen-like model gives it in each method.", "r²SCAN+rVV10": 0.04, "HSE06": 0.04, "DD-RSH-CAM": 0.04}, {"member": "Si", "note": "None was found in each method."}, {"member": "P", "note": "None was found in each method."}, {"member": "K", "note": "It isn't settled in r²SCAN+rVV10.", "HSE06": 0.52, "DD-RSH-CAM": 0.54}, {"member": "Ca", "note": "A hydrogen-like model gives it in HSE06. A spread carrier makes it less sure in DD-RSH-CAM. It isn't settled in r²SCAN+rVV10. It has no larger supercell.", "HSE06": 0.04, "DD-RSH-CAM": 0.04}, {"member": "Sc", "note": "None was found in each method."}, {"member": "Ti", "note": "None was found in each method."}, {"member": "V", "note": "None was found in r²SCAN+rVV10 and HSE06.", "DD-RSH-CAM": 1.02}, {"member": "Cr", "r²SCAN+rVV10": 0.9, "HSE06": 0.66, "DD-RSH-CAM": 0.38}, {"member": "Mn", "note": "It isn't settled in HSE06 and DD-RSH-CAM. It has no larger supercell.", "r²SCAN+rVV10": 0.2}, {"member": "Fe", "r²SCAN+rVV10": 0.84, "HSE06": 0.46, "DD-RSH-CAM": 0.43}, {"member": "Co", "note": "It isn't settled in HSE06 and DD-RSH-CAM. It has no larger supercell.", "r²SCAN+rVV10": 0.14}, {"member": "Ni", "r²SCAN+rVV10": 0.56, "HSE06": 0.15, "DD-RSH-CAM": 0.01}, {"member": "Cu", "note": "A spread carrier makes it less sure in HSE06 and DD-RSH-CAM.", "r²SCAN+rVV10": 0.21, "HSE06": 0.26, "DD-RSH-CAM": 0.05}, {"member": "Zn", "note": "A hydrogen-like model gives it in each method.", "r²SCAN+rVV10": 0.04, "HSE06": 0.04, "DD-RSH-CAM": 0.04}, {"member": "Ga", "note": "None was found in each method."}, {"member": "Ge", "note": "None was found in each method."}, {"member": "Sr", "note": "It rests on a trapped carrier's orbital in r²SCAN+rVV10.", "r²SCAN+rVV10": 0.38, "HSE06": 0.3, "DD-RSH-CAM": 0.37}, {"member": "Y", "note": "None was found in each method."}, {"member": "Zr", "note": "None was found in each method."}, {"member": "Nb", "note": "None was found in each method."}, {"member": "Mo", "note": "None was found in HSE06 and DD-RSH-CAM. None is counted, though there may be one, in r²SCAN+rVV10."}, {"member": "Ru", "note": "None was found in r²SCAN+rVV10 and HSE06.", "DD-RSH-CAM": 1.04}, {"member": "Rh", "r²SCAN+rVV10": 0.81, "HSE06": 0.71, "DD-RSH-CAM": 0.59}, {"member": "Pd", "r²SCAN+rVV10": 0.68, "HSE06": 0.61, "DD-RSH-CAM": 0.6}, {"member": "Cd", "note": "A hydrogen-like model gives it in each method.", "r²SCAN+rVV10": 0.04, "HSE06": 0.04, "DD-RSH-CAM": 0.04}, {"member": "Sn", "note": "None was found in each method."}, {"member": "Sb", "note": "None was found in r²SCAN+rVV10 and DD-RSH-CAM. None is counted, though there may be one, in HSE06."}, {"member": "La", "note": "None was found in each method."}, {"member": "Ce", "note": "None was found in each method."}, {"member": "Gd", "note": "None was found in each method. Its 4f electrons are held in the core."}, {"member": "Er", "note": "None was found in each method. Its 4f electrons are held in the core."}, {"member": "Hf", "note": "None was found in each method."}, {"member": "Ta", "note": "None was found in each method."}, {"member": "W", "note": "None is counted, though there may be one, in each method."}, {"member": "Re", "note": "None was found in each method."}, {"member": "Ir", "r²SCAN+rVV10": 0.95, "HSE06": 0.92, "DD-RSH-CAM": 0.89}, {"member": "Pt", "r²SCAN+rVV10": 0.89, "HSE06": 0.85, "DD-RSH-CAM": 0.88}, {"member": "Au", "r²SCAN+rVV10": 0.52, "HSE06": 0.47, "DD-RSH-CAM": 0.49}, {"member": "Pb", "note": "None is counted, though there may be one, in each method."}, {"member": "Bi", "note": "None was found in each method."}], "agreement": {"margin": 0.05, "all methods": {"on_each_member's_sign": {"agree": 10, "disagree": 0, "too_close_to_tell": 7}, "on_each_pair's_order": {"agree": 93, "disagree": 8, "too_close_to_tell": 35}}, "HSE06 against DD-RSH-CAM": {"on_each_member's_sign": {"agree": 10, "disagree": 0, "too_close_to_tell": 7}, "on_each_pair's_order": {"agree": 100, "disagree": 2, "too_close_to_tell": 34}, "mean_difference": 0.0382, "mean_absolute_difference_as_percent_of_the_mean_size": 17.0, "mean_absolute_difference_in_changes_between_members_as_percent_of_their_mean_size": 28.1}, "r²SCAN+rVV10 against DD-RSH-CAM": {"on_each_member's_sign": {"agree": 8, "disagree": 0, "too_close_to_tell": 6}, "on_each_pair's_order": {"agree": 61, "disagree": 6, "too_close_to_tell": 24}, "mean_difference": 0.146, "mean_absolute_difference_as_percent_of_the_mean_size": 42.3, "mean_absolute_difference_in_changes_between_members_as_percent_of_their_mean_size": 57.9}}}, {"quantity": "formation energy from the elements at 0 K, with the Fermi level in mid-gap, in eV", "methods_and_checks": ["The guest comes from its element at 0 K, and any atom that it replaces returns to its own, so no compound limits their chemical potentials. The Fermi level is in the middle of HSE06's gap, and each method has its own lowest charge there. The elements have r²SCAN's structures and magnetic orders in each method, but for weak moments and moves worth under 0.05 eV, and any change that r²SCAN found in a larger supercell is added in each. Unless it's noted otherwise, the r²SCAN and rev-vdW-DF2 values are VASP's, shifted by our DFT code's difference from it on single points in r²SCAN. The HSE06 value comes from the same code and supercells as its levels, with no dispersion forces. The rev-vdW-DF2 value comes from single points in VASP on r²SCAN's structures and spins, at each charge within 0.5 eV of the lowest in r²SCAN. HSE06's and rev-vdW-DF2's formation energies haven't been checked against measurements."], "members": [{"member": "Li", "note": "It has no larger supercell.", "r²SCAN+rVV10": 1.5, "HSE06": 1.66, "rev-vdW-DF2": 1.36}, {"member": "Be", "r²SCAN+rVV10": 1.13, "HSE06": 1.16, "rev-vdW-DF2": 0.9}, {"member": "B", "r²SCAN+rVV10": 2.41, "HSE06": 2.42, "rev-vdW-DF2": 2.0}, {"member": "C", "r²SCAN+rVV10": 5.29, "HSE06": 5.33, "rev-vdW-DF2": 4.57}, {"member": "Na", "note": "The charge in mid-gap is −1 in r²SCAN+rVV10, −2 in HSE06.", "r²SCAN+rVV10": 2.32, "HSE06": 2.68}, {"member": "Mg", "r²SCAN+rVV10": 0.33, "HSE06": 0.47, "rev-vdW-DF2": 0.42}, {"member": "Si", "r²SCAN+rVV10": 1.12, "HSE06": 1.1, "rev-vdW-DF2": 0.98}, {"member": "P", "r²SCAN+rVV10": 2.69, "HSE06": 2.63, "rev-vdW-DF2": 2.36}, {"member": "K", "note": "The charge in mid-gap is −1 in r²SCAN+rVV10, 0 in HSE06.", "r²SCAN+rVV10": 2.84, "HSE06": 3.33}, {"member": "Ca", "note": "It has no larger supercell.", "r²SCAN+rVV10": 0.12, "HSE06": 0.39, "rev-vdW-DF2": 0.39}, {"member": "Sc", "note": "HSE06's value rests on elemental Sc, and a hybrid is poorly suited to a metal with partly filled d bands.", "r²SCAN+rVV10": -0.79, "HSE06": -0.73, "rev-vdW-DF2": -0.47}, {"member": "Ti", "note": "The charge in mid-gap is +1 in r²SCAN+rVV10, 0 in HSE06, +1 in rev-vdW-DF2. HSE06's value rests on elemental Ti, and a hybrid is poorly suited to a metal with partly filled d bands.", "r²SCAN+rVV10": 0.3, "HSE06": 0.37, "rev-vdW-DF2": 0.43}, {"member": "V", "note": "HSE06's value rests on elemental V, and a hybrid is poorly suited to a metal with partly filled d bands.", "r²SCAN+rVV10": 1.01, "HSE06": 0.45, "rev-vdW-DF2": 1.51}, {"member": "Cr", "note": "The charge in mid-gap is 0 in r²SCAN+rVV10, 0 in HSE06, +1 in rev-vdW-DF2. HSE06's value rests on elemental Cr, and a hybrid is poorly suited to a magnetic metal.", "r²SCAN+rVV10": 1.8, "HSE06": 1.71, "rev-vdW-DF2": 1.9}, {"member": "Mn", "note": "It has no larger supercell.", "r²SCAN+rVV10": 0.99, "rev-vdW-DF2": 1.66}, {"member": "Fe", "note": "The charge in mid-gap is 0 in r²SCAN+rVV10, −1 in HSE06, 0 in rev-vdW-DF2. HSE06's value rests on elemental Fe, and a hybrid is poorly suited to a magnetic metal.", "r²SCAN+rVV10": 1.91, "HSE06": 1.49, "rev-vdW-DF2": 2.06}, {"member": "Co", "note": "It has no larger supercell.", "r²SCAN+rVV10": 2.08, "rev-vdW-DF2": 2.35}, {"member": "Ni", "note": "The charge in mid-gap is 0 in r²SCAN+rVV10, −1 in HSE06, 0 in rev-vdW-DF2. HSE06's value rests on elemental Ni, and a hybrid is poorly suited to a magnetic metal.", "r²SCAN+rVV10": 2.22, "HSE06": 1.7, "rev-vdW-DF2": 2.05}, {"member": "Cu", "r²SCAN+rVV10": 2.41, "HSE06": 2.43, "rev-vdW-DF2": 2.11}, {"member": "Zn", "r²SCAN+rVV10": 0.98, "HSE06": 0.97, "rev-vdW-DF2": 0.93}, {"member": "Ga", "r²SCAN+rVV10": 0.39, "HSE06": 0.37, "rev-vdW-DF2": 0.4}, {"member": "Ge", "r²SCAN+rVV10": 1.25, "HSE06": 1.22, "rev-vdW-DF2": 1.09}, {"member": "Sr", "r²SCAN+rVV10": 0.66, "HSE06": 0.94, "rev-vdW-DF2": 0.95}, {"member": "Y", "note": "HSE06's value rests on elemental Y, and a hybrid is poorly suited to a metal with partly filled d bands.", "r²SCAN+rVV10": -0.79, "HSE06": -0.69, "rev-vdW-DF2": -0.35}, {"member": "Zr", "note": "HSE06's value rests on elemental Zr, and a hybrid is poorly suited to a metal with partly filled d bands.", "r²SCAN+rVV10": -0.02, "HSE06": 0.11, "rev-vdW-DF2": 0.31}, {"member": "Nb", "note": "The charge in mid-gap is +1 in r²SCAN+rVV10, 0 in HSE06, +1 in rev-vdW-DF2. HSE06's value rests on elemental Nb, and a hybrid is poorly suited to a metal with partly filled d bands.", "r²SCAN+rVV10": 1.77, "HSE06": 1.78, "rev-vdW-DF2": 2.01}, {"member": "Mo", "note": "HSE06's value rests on elemental Mo, and a hybrid is poorly suited to a metal with partly filled d bands.", "r²SCAN+rVV10": 2.51, "HSE06": 2.55, "rev-vdW-DF2": 2.75}, {"member": "Ru", "note": "HSE06's value rests on elemental Ru, and a hybrid is poorly suited to a metal with partly filled d bands.", "r²SCAN+rVV10": 2.52, "HSE06": 2.29, "rev-vdW-DF2": 2.38}, {"member": "Rh", "note": "The charge in mid-gap is +1 in r²SCAN+rVV10, 0 in HSE06, +1 in rev-vdW-DF2. HSE06's value rests on elemental Rh, and a hybrid is poorly suited to a metal with partly filled d bands.", "r²SCAN+rVV10": 2.4, "HSE06": 2.1, "rev-vdW-DF2": 2.14}, {"member": "Pd", "note": "HSE06's value rests on elemental Pd, and a hybrid is poorly suited to a metal with partly filled d bands.", "r²SCAN+rVV10": 2.56, "HSE06": 2.4, "rev-vdW-DF2": 2.23}, {"member": "Cd", "r²SCAN+rVV10": 1.27, "HSE06": 1.34, "rev-vdW-DF2": 1.36}, {"member": "Sn", "r²SCAN+rVV10": 0.88, "HSE06": 0.93, "rev-vdW-DF2": 0.92}, {"member": "Sb", "r²SCAN+rVV10": 2.17, "HSE06": 2.14, "rev-vdW-DF2": 2.11}, {"member": "La", "note": "HSE06's value rests on elemental La, and a hybrid is poorly suited to a metal with partly filled d bands.", "r²SCAN+rVV10": -0.46, "HSE06": -0.34, "rev-vdW-DF2": 0.1}, {"member": "Ce", "note": "The charge in mid-gap is 0 in r²SCAN+rVV10, 0 in HSE06, +1 in rev-vdW-DF2. HSE06's value rests on elemental Ce, and a hybrid is poorly suited to a metal with partly filled d bands.", "r²SCAN+rVV10": -0.23, "HSE06": -1.03, "rev-vdW-DF2": 0.45}, {"member": "Gd", "note": "The 4f electrons of Gd are held in the core, in the metal too, which may move all these values alike by some tenths of an eV. Its 4f electrons are held in the core.", "r²SCAN+rVV10": -0.7, "HSE06": -0.58, "rev-vdW-DF2": -0.18}, {"member": "Er", "note": "The 4f electrons of Er are held in the core, in the metal too, which may move all these values alike by some tenths of an eV. Its 4f electrons are held in the core.", "r²SCAN+rVV10": -0.76, "HSE06": -0.65, "rev-vdW-DF2": -0.28}, {"member": "Hf", "note": "HSE06's value rests on elemental Hf, and a hybrid is poorly suited to a metal with partly filled d bands.", "r²SCAN+rVV10": 0.12, "HSE06": 0.2, "rev-vdW-DF2": 0.42}, {"member": "Ta", "note": "The charge in mid-gap is +2 in r²SCAN+rVV10, +1 in HSE06, +2 in rev-vdW-DF2. HSE06's value rests on elemental Ta, and a hybrid is poorly suited to a metal with partly filled d bands.", "r²SCAN+rVV10": 2.12, "HSE06": 2.13, "rev-vdW-DF2": 2.18}, {"member": "W", "r²SCAN+rVV10": 3.29, "rev-vdW-DF2": 3.4}, {"member": "Re", "note": "HSE06's value rests on elemental Re, and a hybrid is poorly suited to a metal with partly filled d bands.", "r²SCAN+rVV10": 3.58, "HSE06": 3.55, "rev-vdW-DF2": 3.52}, {"member": "Ir", "note": "HSE06's value rests on elemental Ir, and a hybrid is poorly suited to a metal with partly filled d bands.", "r²SCAN+rVV10": 2.77, "HSE06": 2.62, "rev-vdW-DF2": 2.53}, {"member": "Pt", "note": "The charge in mid-gap is 0 in r²SCAN+rVV10, 0 in HSE06, +1 in rev-vdW-DF2. HSE06's value rests on elemental Pt, and a hybrid is poorly suited to a metal with partly filled d bands.", "r²SCAN+rVV10": 2.49, "HSE06": 2.31, "rev-vdW-DF2": 2.23}, {"member": "Au", "note": "The charge in mid-gap is 0 in r²SCAN+rVV10, −1 in HSE06, 0 in rev-vdW-DF2.", "r²SCAN+rVV10": 2.79, "HSE06": 2.8, "rev-vdW-DF2": 2.46}, {"member": "Pb", "r²SCAN+rVV10": 1.5, "rev-vdW-DF2": 1.65}, {"member": "Bi", "r²SCAN+rVV10": 2.19, "HSE06": 2.32, "rev-vdW-DF2": 2.2}], "agreement": {"margin": 0.1, "all methods": {"on_each_member's_sign": {"agree": 43, "disagree": 1, "too_close_to_tell": 2}, "on_each_pair's_order": {"agree": 873, "disagree": 46, "too_close_to_tell": 108}}, "rev-vdW-DF2 against r²SCAN+rVV10": {"on_each_member's_sign": {"agree": 41, "disagree": 1, "too_close_to_tell": 2}, "on_each_pair's_order": {"agree": 827, "disagree": 24, "too_close_to_tell": 95}, "mean_difference": 0.0618, "mean_absolute_difference_as_percent_of_the_mean_size": 16.0, "mean_absolute_difference_in_changes_between_members_as_percent_of_their_mean_size": 24.0}, "HSE06 against r²SCAN+rVV10": {"on_each_member's_sign": {"agree": 41, "disagree": 0, "too_close_to_tell": 1}, "on_each_pair's_order": {"agree": 773, "disagree": 17, "too_close_to_tell": 71}, "mean_difference": -0.0167, "mean_absolute_difference_as_percent_of_the_mean_size": 9.5, "mean_absolute_difference_in_changes_between_members_as_percent_of_their_mean_size": 16.1}}}, {"quantity": "its charge with the Fermi level in mid-gap", "methods_and_checks": ["Each member is one guest atom in a supercell at one k-point, corrected for the cell's size, and usually by a larger cell in r²SCAN, which in narrow gaps has four. With VASP its structures were searched for in PBEsol and relaxed in r²SCAN, with rVV10 where that is named. The hybrids HSE06 and DD-RSH-CAM, in our DFT code, start mainly from those and from each other's, and r²SCAN's levels are set against HSE06's band edges, so the three aren't independent. Spin–orbit coupling is left out. Where an element has several sites, members may be on different ones. A value that isn't settled is left out, and the members' own records have further doubts. On 104 measured levels r²SCAN was 14% of the gap off on average, which passed our mark. It missed on 3d metals on a site and in Ge. On 105 measured levels HSE06 was 13% of the gap off on average, which passed our mark. It missed on 3d metals on a site, on interstitials and in Ge. On 98 measured levels DD-RSH-CAM was 16% of the gap off on average, which passed our mark. It missed on 3d metals on a site, on interstitials, in Ge, on single acceptors, on interstitial hydrogen and on 3d metals. The tests of the method as it's run here weren't blind: the calculation, and our rules for which values count, were refined after results on those cases had been seen, though nothing was fitted to them. In earlier blind tests against measurement, all three passed our mark on hydrogen and missed it on single donors, and r²SCAN passed it on 3d metals and missed it on single acceptors. In the tallies, a charge of 0 or two equal charges count as too close to tell."], "members": [{"member": "Li", "note": "It has no larger supercell.", "r²SCAN+rVV10": -2.0, "HSE06": -2.0, "DD-RSH-CAM": -2.0}, {"member": "Be", "r²SCAN+rVV10": -1.0, "HSE06": -1.0, "DD-RSH-CAM": -1.0}, {"member": "B", "r²SCAN+rVV10": 0.0, "HSE06": 0.0, "DD-RSH-CAM": 0.0}, {"member": "C", "r²SCAN+rVV10": 1.0, "HSE06": 1.0, "DD-RSH-CAM": 1.0}, {"member": "Na", "r²SCAN+rVV10": -1.0, "HSE06": -2.0, "DD-RSH-CAM": -2.0}, {"member": "Mg", "r²SCAN+rVV10": -1.0, "HSE06": -1.0, "DD-RSH-CAM": -1.0}, {"member": "Si", "r²SCAN+rVV10": 1.0, "HSE06": 1.0, "DD-RSH-CAM": 1.0}, {"member": "P", "r²SCAN+rVV10": 2.0, "HSE06": 2.0, "DD-RSH-CAM": 2.0}, {"member": "K", "r²SCAN+rVV10": -1.0, "HSE06": -1.0, "DD-RSH-CAM": -1.0}, {"member": "Ca", "note": "It has no larger supercell.", "r²SCAN+rVV10": -1.0, "HSE06": -1.0, "DD-RSH-CAM": -1.0}, {"member": "Sc", "r²SCAN+rVV10": 0.0, "HSE06": 0.0, "DD-RSH-CAM": 0.0}, {"member": "Ti", "r²SCAN+rVV10": 1.0, "HSE06": 0.0, "DD-RSH-CAM": 0.0}, {"member": "V", "r²SCAN+rVV10": 0.0, "HSE06": 0.0, "DD-RSH-CAM": 0.0}, {"member": "Cr", "r²SCAN+rVV10": 0.0, "HSE06": 0.0, "DD-RSH-CAM": -1.0}, {"member": "Mn", "note": "It has no larger supercell.", "r²SCAN+rVV10": -1.0}, {"member": "Fe", "r²SCAN+rVV10": 0.0, "HSE06": -1.0, "DD-RSH-CAM": -1.0}, {"member": "Co", "note": "It has no larger supercell.", "r²SCAN+rVV10": -1.0}, {"member": "Ni", "r²SCAN+rVV10": 0.0, "HSE06": -1.0, "DD-RSH-CAM": -1.0}, {"member": "Cu", "r²SCAN+rVV10": -1.0, "HSE06": -1.0, "DD-RSH-CAM": -1.0}, {"member": "Zn", "r²SCAN+rVV10": -1.0, "HSE06": -1.0, "DD-RSH-CAM": -1.0}, {"member": "Ga", "r²SCAN+rVV10": 0.0, "HSE06": 0.0, "DD-RSH-CAM": 0.0}, {"member": "Ge", "r²SCAN+rVV10": 1.0, "HSE06": 1.0, "DD-RSH-CAM": 1.0}, {"member": "Sr", "r²SCAN+rVV10": -1.0, "HSE06": -1.0, "DD-RSH-CAM": -1.0}, {"member": "Y", "r²SCAN+rVV10": 0.0, "HSE06": 0.0, "DD-RSH-CAM": 0.0}, {"member": "Zr", "r²SCAN+rVV10": 1.0, "HSE06": 1.0, "DD-RSH-CAM": 1.0}, {"member": "Nb", "r²SCAN+rVV10": 1.0, "HSE06": 0.0, "DD-RSH-CAM": 0.0}, {"member": "Mo", "r²SCAN+rVV10": 1.0, "HSE06": 1.0, "DD-RSH-CAM": 1.0}, {"member": "Ru", "r²SCAN+rVV10": 1.0, "HSE06": 1.0, "DD-RSH-CAM": 1.0}, {"member": "Rh", "r²SCAN+rVV10": 1.0, "HSE06": 0.0, "DD-RSH-CAM": 0.0}, {"member": "Pd", "r²SCAN+rVV10": 0.0, "HSE06": 0.0, "DD-RSH-CAM": 0.0}, {"member": "Cd", "r²SCAN+rVV10": -1.0, "HSE06": -1.0, "DD-RSH-CAM": -1.0}, {"member": "Sn", "r²SCAN+rVV10": 1.0, "HSE06": 1.0, "DD-RSH-CAM": 1.0}, {"member": "Sb", "r²SCAN+rVV10": 2.0, "HSE06": 2.0, "DD-RSH-CAM": 2.0}, {"member": "La", "r²SCAN+rVV10": 0.0, "HSE06": 0.0, "DD-RSH-CAM": 0.0}, {"member": "Ce", "r²SCAN+rVV10": 0.0, "HSE06": 0.0, "DD-RSH-CAM": 0.0}, {"member": "Gd", "note": "Its 4f electrons are held in the core.", "r²SCAN+rVV10": 0.0, "HSE06": 0.0, "DD-RSH-CAM": 0.0}, {"member": "Er", "note": "Its 4f electrons are held in the core.", "r²SCAN+rVV10": 0.0, "HSE06": 0.0, "DD-RSH-CAM": 0.0}, {"member": "Hf", "r²SCAN+rVV10": 1.0, "HSE06": 1.0, "DD-RSH-CAM": 1.0}, {"member": "Ta", "r²SCAN+rVV10": 2.0, "HSE06": 1.0, "DD-RSH-CAM": 1.0}, {"member": "W", "r²SCAN+rVV10": 1.0}, {"member": "Re", "r²SCAN+rVV10": 1.0, "HSE06": 1.0, "DD-RSH-CAM": 0.0}, {"member": "Ir", "r²SCAN+rVV10": 1.0, "HSE06": 1.0, "DD-RSH-CAM": 1.0}, {"member": "Pt", "r²SCAN+rVV10": 0.0, "HSE06": 0.0, "DD-RSH-CAM": 0.0}, {"member": "Au", "r²SCAN+rVV10": 0.0, "HSE06": -1.0}, {"member": "Pb", "r²SCAN+rVV10": 1.0}, {"member": "Bi", "r²SCAN+rVV10": 1.0, "HSE06": 1.0, "DD-RSH-CAM": 1.0}], "agreement": {"all methods": {"on_each_member's_sign": {"agree": 23, "disagree": 0, "too_close_to_tell": 19}, "on_each_pair's_order": {"agree": 535, "disagree": 0, "too_close_to_tell": 326}}, "HSE06 against r²SCAN+rVV10": {"on_each_member's_sign": {"agree": 24, "disagree": 0, "too_close_to_tell": 18}, "on_each_pair's_order": {"agree": 554, "disagree": 0, "too_close_to_tell": 307}, "mean_difference": -0.19, "mean_absolute_difference_as_percent_of_the_mean_size": 25.8, "mean_absolute_difference_in_changes_between_members_as_percent_of_their_mean_size": 30.1}, "DD-RSH-CAM against r²SCAN+rVV10": {"on_each_member's_sign": {"agree": 23, "disagree": 0, "too_close_to_tell": 18}, "on_each_pair's_order": {"agree": 520, "disagree": 0, "too_close_to_tell": 300}, "mean_difference": -0.22, "mean_absolute_difference_as_percent_of_the_mean_size": 29.0, "mean_absolute_difference_in_changes_between_members_as_percent_of_their_mean_size": 33.0}}}, {"quantity": "the distance from the guest to its nearest atom at that charge, in Å", "methods_and_checks": ["It is VASP's, in the first supercell, after a search in PBEsol, and wasn't checked against measurement. Each functional relaxes from the last one's structure, and stops once it's predicted to gain under 8 meV more (16 in r²SCAN, after its first step), so distances may be a few hundredths of an Å off its own minimum, or still the last one's."], "members": [{"member": "Li", "note": "It has no larger supercell.", "r²SCAN+rVV10": 2.43}, {"member": "Be", "r²SCAN+rVV10": 2.3}, {"member": "B", "r²SCAN+rVV10": 2.16}, {"member": "C", "r²SCAN+rVV10": 2.09}, {"member": "Na", "r²SCAN+rVV10": 2.73}, {"member": "Mg", "r²SCAN+rVV10": 2.57}, {"member": "Si", "r²SCAN+rVV10": 2.4}, {"member": "P", "r²SCAN+rVV10": 2.37}, {"member": "K", "r²SCAN+rVV10": 2.89}, {"member": "Ca", "note": "It has no larger supercell.", "r²SCAN+rVV10": 2.78}, {"member": "Sc", "r²SCAN+rVV10": 2.61}, {"member": "Ti", "r²SCAN+rVV10": 2.47}, {"member": "V", "r²SCAN+rVV10": 2.48}, {"member": "Cr", "r²SCAN+rVV10": 2.46}, {"member": "Mn", "note": "It has no larger supercell.", "r²SCAN+rVV10": 2.51}, {"member": "Fe", "r²SCAN+rVV10": 2.42}, {"member": "Co", "note": "It has no larger supercell.", "r²SCAN+rVV10": 2.41}, {"member": "Ni", "r²SCAN+rVV10": 2.35}, {"member": "Cu", "r²SCAN+rVV10": 2.36}, {"member": "Zn", "r²SCAN+rVV10": 2.44}, {"member": "Ga", "r²SCAN+rVV10": 2.48}, {"member": "Ge", "r²SCAN+rVV10": 2.48}, {"member": "Sr", "r²SCAN+rVV10": 2.91}, {"member": "Y", "r²SCAN+rVV10": 2.74}, {"member": "Zr", "r²SCAN+rVV10": 2.59}, {"member": "Nb", "r²SCAN+rVV10": 2.53}, {"member": "Mo", "r²SCAN+rVV10": 2.48}, {"member": "Ru", "r²SCAN+rVV10": 2.37}, {"member": "Rh", "r²SCAN+rVV10": 2.38}, {"member": "Pd", "r²SCAN+rVV10": 2.42}, {"member": "Cd", "r²SCAN+rVV10": 2.6}, {"member": "Sn", "r²SCAN+rVV10": 2.63}, {"member": "Sb", "r²SCAN+rVV10": 2.63}, {"member": "La", "r²SCAN+rVV10": 2.88}, {"member": "Ce", "r²SCAN+rVV10": 2.86}, {"member": "Gd", "note": "Its 4f electrons are held in the core.", "r²SCAN+rVV10": 2.76}, {"member": "Er", "note": "Its 4f electrons are held in the core.", "r²SCAN+rVV10": 2.72}, {"member": "Hf", "r²SCAN+rVV10": 2.57}, {"member": "Ta", "r²SCAN+rVV10": 2.47}, {"member": "W", "r²SCAN+rVV10": 2.46}, {"member": "Re", "r²SCAN+rVV10": 2.4}, {"member": "Ir", "r²SCAN+rVV10": 2.37}, {"member": "Pt", "r²SCAN+rVV10": 2.42}, {"member": "Au", "r²SCAN+rVV10": 2.48}, {"member": "Pb", "r²SCAN+rVV10": 2.7}, {"member": "Bi", "r²SCAN+rVV10": 2.77}]}]}